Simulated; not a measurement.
{"material": "P4₂/mnm MoO₂(100) on P-3m1 HfS₂(0001)", "family": "metals on semiconductors and insulators", "design": {"substrate": "HfS2", "film": "MoO2 P4_2/mnm", "fit": 1}, "method": "One abrupt interface between two stoichiometric slabs in vacuum, at 0 K, with the film strained to the substrate. Indices are on the axes of each space group's standard setting. Each crystal was relaxed beforehand in r²SCAN+rVV10 in VASP. The learned potential PET-MAD ranked its faces and endings, and with D3 chose the arrangement, and but for magnetic metals and some other magnets set the film's thinning and inner displacements and each slab's far face, which DFT holds as they are. r²SCAN+rVV10 in our DFT code (PAW, 480 eV, dipole correction) relaxed up to 6 Å on each side of the interface, and the same atoms of each slab alone, for up to three pairs of endings. The values are those of the pair with the highest work of separation less the cost of its two cuts, which is the potential's less what the bare slabs gain in DFT. Band edges are those of the unstrained bulk crystals in HSE06, plus any spin–orbit shift from r²SCAN in VASP, lined up by the atoms' potentials in each slab's middle, and followed to the interface along any field there.", "check_against_measurements": {"summary": "The barriers were compared with published measurements on 249 pairs, whatever face was measured and with a pair's two barriers related by its measured gap, and were 0.45 eV off for electrons and 0.53 for holes (root mean square), with the largest misses on wide gaps. Their differences between two substrates under one metal beat predicting none, though for electrons only narrowly without the gaps of over 5 eV, but those between two metals on one substrate didn't: they were 0.44 eV off against 0.38, though 70% of those measured at 0.2 eV or more had the right sign. The works were compared with those of 62 pairs, mostly from liquid drops on ceramics or glass and then raised by 28% (the median by which the solid metals' calculated surface energies exceed their liquids' measured surface tensions), and were 0.76 J/m² too high on average, most of all on nitrides, SiC and diamond, and their differences were worse than predicting none (1.04 against 0.54 J/m²). The dipole is unchecked. Where two metals' barriers were calculated to differ by 0.65 eV or more, the measured difference was typically a third of that, so a ranking of metals is the calculation's, and may not hold in real contacts. The 25 electron barriers that were calculated at 0.6 eV or less, with 1.5 eV or more for holes, were 0.5 eV too low on average. About a fifth of the library was added after this comparison: most of its magnets, ordered alloys and semimetals, every crystal of over 24 atoms, and those with Pr, Nd or a noble gas. Eleven electron barriers with those metals, seven of them Cr's, were then 0.77 eV off, or 0.43 without Cr on BN, which was 2.2 eV too low. Three more were stopped unfinished.", "properties": {"electron barrier": {"bar": "missed, with an error in a change of substrate of 0.63 eV, against a bar of 0.40 and 1.31 for predicting no change", "least_change_taken_as_resolved": "0.65 eV"}, "hole barrier": {"bar": "missed, with an error in a change of substrate of 0.80 eV, against a bar of 0.40 and 1.71 for predicting no change", "least_change_taken_as_resolved": "0.8 eV"}}, "failed": {"a barrier's change between two metals on one substrate": "an error of 0.44 eV, against a bar of 0.40 and 0.38 for predicting no change", "work of separation": "an error in a change of 1.04 J/m², against a bar of 0.45 and 0.54 for predicting no change"}}, "known_limit": "Against measurements of liquid metals on crystals with a gap, this method's works of separation did worse than predicting no change. They are those of ideal, clean faces, and can be many times the measured ones, above all on diamond, SiC and nitrides.", "warnings": ["MoO₂ is taken to have no magnetic order, and so has no spin here, whether or not r²SCAN would give it a moment.", "Nothing tests how far the two crystals would react in time, or whether this interface could be grown. Other faces, endings or oxygen contents can give very different values."], "substrate": {"formula": "HfS2", "space_group": "P-3m1", "lattice_lengths_A": [3.63, 3.63, 5.885], "face": "(0001)", "cells_in_the_ending": 1, "outer_planes_before_relaxing": "S, Hf at 1.4 Å, S at 2.9 Å", "on_the_relaxed_bare_face": "each element's outermost atom lies at a depth of 0.0 Å for S and 1.4 Å for Hf", "hse06_gap_eV": 1.85, "r2scan_rvv10_gap_without_spin_orbit_coupling_eV": 1.33, "spin_orbit_coupling_included": true, "bare_ionisation_energy_eV": 6.81, "bare_electron_affinity_eV": 4.96}, "film": {"formula": "MoO2", "space_group": "P4_2/mnm", "lattice_lengths_A": [4.912, 4.912, 2.706], "face": "(100)", "cells_in_the_ending": 1, "outer_planes_before_relaxing": "O, Mo at 1.1 Å, O at 2.1 Å, O at 2.5 Å", "on_the_relaxed_bare_face": "each element's outermost atom lies at a depth of 0.0 Å for O and 1.3 Å for Mo", "note": "The lattice lengths are the unstrained crystal's, and the bare levels the strained film's.", "bare_work_function_eV": 6.15}, "fit": "6 cells of MoO₂(100) on 7 of HfS₂(0001), with [013] along [5-4-10], in 79.9 Å² and 174 atoms; the film is strained by +2.5% and −2.2% in the plane and +0.2% along its normal", "values": {"electron_barrier_eV": 0.65, "hole_barrier_eV": 1.19, "work_of_separation_J_per_m2": 0.24, "shortest_distance_across_A": 2.99, "interface_dipole_eV": 0.54}, "standard_errors": {}, "definitions": {"electron_barrier_eV": "The substrate's conduction edge less the Fermi level.", "hole_barrier_eV": "The Fermi level less the substrate's valence edge.", "work_of_separation_J_per_m2": "The energy to part the interface into two relaxed slabs, with the film still strained.", "shortest_distance_across_A": "The shortest distance between an atom of the substrate and one of the film.", "interface_dipole_eV": "How far joining raises the film's levels against the substrate's, from where a common vacuum level puts them."}, "search": ["the learned potential PET-MAD, with D3's dispersion, relaxed 32 placings, and has a work of separation of 0.20 J/m² for this one", "HfS₂ ends, before relaxing and in one cell of its face, in S, Hf at 1.4 Å, S at 2.9 Å", "MoO₂ ends, before relaxing and in one cell of its face, in O, Mo at 1.1 Å, O at 2.1 Å, O at 2.5 Å"], "other_endings": [], "bonding": "shortest distance across 2.99 Å (O–S, the film's atom first); contacts within 1.17 times their covalent radii and 0.7 Å of both atoms' shortest: none", "structure": {"cell_A": [[-1.815, 9.431, 0.0], [-7.26, -6.287, 0.0], [0.0, 0.0, 50.4]], "symbols": "S Hf S S Hf S S Hf S S Hf S S Hf S S Hf S S Hf S S Hf S S Hf S S Hf S S Hf S S Hf S S Hf S S Hf S S Hf S S Hf S S Hf S S Hf S S Hf S S Hf S S Hf S S Hf S S Hf S S Hf S S Hf S S Hf S S Hf S S Hf S O Mo O O Mo O O Mo O O Mo O O Mo O O Mo O O Mo O O Mo O O Mo O O Mo O O Mo O O Mo O O Mo O O Mo O O Mo O O Mo O O Mo O O Mo O O Mo O O Mo O O Mo O O Mo O O Mo O O Mo O O Mo O O Mo O O Mo O O Mo O O Mo O O Mo O", "substrate_atoms": 84, "positions_from_the_learned_potential_A": [[-3.63, -2.1, 7.33], [-5.45, -3.16, 8.77], [-5.45, -1.06, 10.2], [-3.63, -2.1, 13.21], [-5.44, -3.14, 14.65], [-5.44, -1.05, 16.09], [-3.63, -2.1, 19.1], [-5.44, -3.14, 20.54], [-5.44, -1.05, 21.97], [-3.65, -2.08, 24.98], [-5.45, -3.14, 26.44], [-5.44, -1.04, 27.88], [-5.45, 1.04, 7.33], [-7.27, -0.01, 8.77], [-7.26, 2.09, 10.2], [-5.44, 1.05, 13.21], [-7.26, 0.0, 14.65], [-7.26, 2.1, 16.09], [-5.44, 1.05, 19.1], [-7.26, 0.0, 20.54], [-7.26, 2.1, 21.97], [-5.46, 1.05, 24.99], [-7.27, 0.01, 26.46], [-7.26, 2.12, 27.88], [-1.82, 1.04, 7.33], [-3.64, -0.01, 8.77], [-3.63, 2.09, 10.2], [-1.81, 1.05, 13.21], [-3.63, 0.0, 14.65], [-3.63, 2.1, 16.09], [-1.81, 1.05, 19.1], [-3.63, 0.0, 20.54], [-3.63, 2.1, 21.97], [-1.82, 1.05, 24.99], [-3.64, 0.01, 26.43], [-3.65, 2.12, 27.84], [-3.63, 4.18, 7.33], [-5.45, 3.13, 8.77], [-5.45, 5.23, 10.2], [-3.63, 4.19, 13.21], [-5.44, 3.14, 14.65], [-5.44, 5.24, 16.09], [-3.63, 4.19, 19.1], [-5.44, 3.14, 20.54], [-5.44, 5.24, 21.97], [-3.64, 4.19, 24.96], [-5.46, 3.15, 26.41], [-5.43, 5.25, 27.82], [-7.26, 4.18, 7.33], [-1.82, 9.42, 8.77], [-7.26, -4.2, 10.2], [-7.26, 4.19, 13.21], [0.0, 0.0, 14.65], [-7.26, -4.19, 16.09], [-7.26, 4.19, 19.1], [0.0, 0.0, 20.54], [-7.26, -4.19, 21.97], [-7.28, 4.21, 24.99], [-0.01, 0.01, 26.45], [-7.27, -4.17, 27.87], [-7.26, -2.1, 7.33], [-1.82, 3.13, 8.77], [-1.82, 5.23, 10.2], [-7.26, -2.1, 13.21], [-1.81, 3.14, 14.65], [-1.81, 5.24, 16.09], [-7.26, -2.1, 19.1], [-1.81, 3.14, 20.54], [-1.81, 5.24, 21.97], [-7.26, -2.08, 25.0], [-1.83, 3.15, 26.42], [-1.84, 5.25, 27.84], [-1.82, 7.33, 7.33], [-3.64, 6.27, 8.77], [-1.82, -1.06, 10.2], [-1.81, 7.33, 13.21], [-3.63, 6.29, 14.65], [-1.81, -1.05, 16.09], [-1.81, 7.33, 19.1], [-3.63, 6.29, 20.54], [-1.81, -1.05, 21.97], [-1.8, 7.36, 24.99], [-3.64, 6.3, 26.38], [-1.83, -1.05, 27.84], [-6.17, -1.74, 43.07], [-7.23, -0.83, 41.77], [-3.57, 0.5, 40.93], [-6.23, 0.03, 40.47], [-4.53, -0.33, 39.34], [-4.63, 1.43, 38.36], [-5.54, -1.2, 37.98], [-7.24, -0.84, 36.91], [-3.53, 0.58, 35.87], [-6.27, 0.02, 35.51], [-4.61, -0.22, 34.47], [-4.55, 1.43, 33.35], [-5.54, -1.17, 32.87], [-7.36, -0.86, 32.09], [-2.73, 1.12, 30.65], [-2.54, 1.4, 43.07], [-3.6, 2.31, 41.77], [-7.2, -2.64, 40.93], [-2.6, 3.18, 40.47], [-0.9, 2.82, 39.34], [-1.0, 4.57, 38.36], [-1.91, 1.94, 37.98], [-3.61, 2.31, 36.91], [-7.11, -2.58, 35.87], [-2.55, 3.21, 35.41], [-0.78, 2.74, 34.48], [-1.09, 4.55, 33.42], [-1.8, 1.97, 32.96], [-3.52, 2.2, 31.99], [-6.8, -2.31, 30.96], [-6.17, 5.59, 43.07], [-5.42, -2.93, 41.77], [-3.57, 7.84, 40.93], [-4.42, -2.06, 40.47], [-4.53, 7.01, 39.34], [-2.81, -0.67, 38.36], [-5.54, 6.13, 37.98], [-5.43, -2.93, 36.91], [-3.47, 7.89, 35.87], [-4.36, -2.03, 35.41], [-4.4, 6.93, 34.48], [-2.9, -0.69, 33.42], [-5.43, 6.17, 32.94], [-5.35, -3.04, 32.01], [-3.15, 8.18, 30.97], [-2.54, 8.74, 43.07], [-1.79, 0.21, 41.77], [-7.2, 4.7, 40.93], [-0.79, 1.08, 40.47], [-8.16, 3.87, 39.34], [-6.44, -3.81, 38.36], [-1.91, 9.28, 37.98], [-1.8, 0.21, 36.91], [-7.16, 4.78, 35.88], [-0.83, 1.06, 35.51], [-6.43, -5.46, 34.48], [-6.37, -3.81, 33.36], [-1.91, 9.31, 32.88], [-1.91, 0.19, 32.1], [-6.43, 5.29, 30.66], [-4.35, 3.5, 43.07], [-5.42, 4.41, 41.77], [-1.76, 5.74, 40.93], [-4.42, 5.27, 40.47], [-2.72, 4.91, 39.34], [-2.81, 6.66, 38.36], [-3.73, 4.04, 37.98], [-5.43, 4.4, 36.91], [-1.72, 5.82, 35.87], [-4.46, 5.26, 35.51], [-2.8, 5.02, 34.47], [-2.73, 6.67, 33.34], [-3.73, 4.07, 32.87], [-5.56, 4.37, 32.09], [-8.16, 0.1, 30.65], [-7.98, 0.35, 43.07], [-1.79, 7.55, 41.77], [-5.39, 2.6, 40.93], [-8.05, 2.13, 40.47], [-6.35, 1.77, 39.34], [-6.44, 3.52, 38.36], [-7.36, 0.89, 37.98], [-1.8, 7.55, 36.91], [-5.29, 2.65, 35.88], [-7.99, 2.16, 35.42], [-6.22, 1.69, 34.48], [-6.53, 3.5, 33.43], [-7.24, 0.92, 32.97], [-1.7, 7.45, 32.0], [-4.98, 2.93, 30.96]], "relaxed_positions_A": [[-3.63, -2.1, 7.33], [-5.45, -3.16, 8.77], [-5.45, -1.06, 10.2], [-3.63, -2.1, 13.21], [-5.44, -3.14, 14.65], [-5.44, -1.05, 16.09], [-3.63, -2.1, 19.1], [-5.44, -3.14, 20.54], [-5.44, -1.05, 21.97], [-3.61, -2.06, 25.0], [-5.42, -3.1, 26.47], [-5.4, -0.99, 27.89], [-5.45, 1.04, 7.33], [-7.27, -0.01, 8.77], [-7.26, 2.09, 10.2], [-5.44, 1.05, 13.21], [-7.26, 0.0, 14.65], [-7.26, 2.1, 16.09], [-5.44, 1.05, 19.1], [-7.26, 0.0, 20.54], [-7.26, 2.1, 21.97], [-5.43, 1.09, 25.0], [-7.23, 0.04, 26.46], [-7.23, 2.14, 27.9], [-1.82, 1.04, 7.33], [-3.64, -0.01, 8.77], [-3.63, 2.09, 10.2], [-1.81, 1.05, 13.21], [-3.63, 0.0, 14.65], [-3.63, 2.1, 16.09], [-1.81, 1.05, 19.1], [-3.63, 0.0, 20.54], [-3.63, 2.1, 21.97], [-1.77, 1.08, 24.99], [-3.6, 0.05, 26.42], [-3.6, 2.14, 27.85], [-3.63, 4.18, 7.33], [-5.45, 3.13, 8.77], [-5.45, 5.23, 10.2], [-3.63, 4.19, 13.21], [-5.44, 3.14, 14.65], [-5.44, 5.24, 16.09], [-3.63, 4.19, 19.1], [-5.44, 3.14, 20.54], [-5.44, 5.24, 21.97], [-3.61, 4.23, 24.99], [-5.42, 3.19, 26.44], [-5.4, 5.29, 27.88], [-7.26, 4.18, 7.33], [-1.82, 9.42, 8.77], [-7.26, -4.2, 10.2], [-7.26, 4.19, 13.21], [0.0, 0.0, 14.65], [-7.26, -4.19, 16.09], [-7.26, 4.19, 19.1], [0.0, 0.0, 20.54], [-7.26, -4.19, 21.97], [-7.24, 4.24, 25.02], [0.03, 0.04, 26.45], [-7.24, -4.15, 27.89], [-7.26, -2.1, 7.33], [-1.82, 3.13, 8.77], [-1.82, 5.23, 10.2], [-7.26, -2.1, 13.21], [-1.81, 3.14, 14.65], [-1.81, 5.24, 16.09], [-7.26, -2.1, 19.1], [-1.81, 3.14, 20.54], [-1.81, 5.24, 21.97], [-7.22, -2.05, 25.01], [-1.79, 3.18, 26.42], [-1.8, 5.27, 27.86], [-1.82, 7.33, 7.33], [-3.64, 6.27, 8.77], [-1.82, -1.06, 10.2], [-1.81, 7.33, 13.21], [-3.63, 6.29, 14.65], [-1.81, -1.05, 16.09], [-1.81, 7.33, 19.1], [-3.63, 6.29, 20.54], [-1.81, -1.05, 21.97], [-1.77, 7.38, 25.01], [-3.6, 6.33, 26.42], [-1.79, -1.01, 27.87], [-6.24, -1.84, 42.91], [-7.31, -0.93, 41.61], [-3.65, 0.41, 40.78], [-6.31, -0.06, 40.31], [-4.61, -0.42, 39.19], [-4.71, 1.33, 38.21], [-5.62, -1.3, 37.82], [-7.32, -0.94, 36.76], [-3.62, 0.48, 35.75], [-6.35, -0.11, 35.34], [-4.67, -0.27, 34.33], [-4.59, 1.43, 33.24], [-5.5, -1.13, 32.67], [-7.3, -0.96, 31.95], [-2.88, 1.0, 30.56], [-2.62, 1.3, 42.91], [-3.68, 2.21, 41.61], [-7.28, -2.74, 40.78], [-2.68, 3.08, 40.31], [-0.98, 2.72, 39.19], [-1.08, 4.47, 38.21], [-1.99, 1.84, 37.82], [-3.69, 2.21, 36.76], [-7.21, -2.71, 35.73], [-2.64, 3.12, 35.22], [-0.85, 2.63, 34.31], [-1.06, 4.46, 33.29], [-1.83, 1.95, 32.69], [-3.63, 2.28, 31.9], [-6.59, -2.15, 30.59], [-6.24, 5.5, 42.91], [-5.5, -3.03, 41.61], [-3.65, 7.74, 40.78], [-4.5, -2.16, 40.31], [-4.61, 6.91, 39.19], [-2.89, -0.77, 38.21], [-5.62, 6.04, 37.82], [-5.51, -3.03, 36.76], [-3.57, 7.77, 35.74], [-4.45, -2.13, 35.22], [-4.46, 6.84, 34.3], [-2.91, -0.73, 33.34], [-5.45, 6.1, 32.63], [-5.48, -2.99, 31.9], [-3.45, 7.92, 31.01], [-2.62, 8.64, 42.91], [-1.87, 0.12, 41.61], [-7.28, 4.6, 40.78], [-0.87, 0.98, 40.31], [-8.24, 3.77, 39.19], [-6.52, -3.91, 38.21], [-1.99, 9.18, 37.82], [-1.88, 0.11, 36.76], [-7.25, 4.66, 35.72], [-0.91, 0.94, 35.33], [-6.51, -5.54, 34.29], [-6.4, -3.82, 33.22], [-1.96, 9.28, 32.58], [-2.02, 0.12, 31.92], [-6.78, 4.98, 30.73], [-4.43, 3.4, 42.91], [-5.5, 4.31, 41.61], [-1.84, 5.65, 40.78], [-4.5, 5.17, 40.31], [-2.8, 4.82, 39.19], [-2.89, 6.57, 38.21], [-3.81, 3.94, 37.82], [-5.51, 4.3, 36.76], [-1.79, 5.71, 35.75], [-4.53, 5.15, 35.33], [-2.84, 4.97, 34.32], [-2.72, 6.66, 33.27], [-3.67, 4.1, 32.66], [-5.53, 4.22, 31.98], [-8.23, 0.05, 30.53], [-8.06, 0.26, 42.91], [-1.87, 7.45, 41.61], [-5.46, 2.5, 40.78], [-8.13, 2.03, 40.31], [-6.43, 1.67, 39.19], [-6.52, 3.42, 38.21], [-7.44, 0.8, 37.82], [-1.88, 7.45, 36.76], [-5.39, 2.54, 35.74], [-8.1, 2.06, 35.23], [-6.29, 1.58, 34.32], [-6.54, 3.39, 33.29], [-7.26, 0.85, 32.72], [-1.8, 7.37, 31.79], [-4.85, 3.1, 30.6]], "largest_force_eV_per_A": 0.1}, "run_times": ["structure search with the learned potential PET-MAD and D3 (174 atoms): 231 s on 16 vCPUs (Intel Xeon).", "r²SCAN+rVV10 potentials and edges of a bulk crystal in our DFT code (3 atoms): 5 s on 16 vCPUs (AMD EPYC).", "HSE06 band edges of a bulk crystal in our DFT code (3 atoms): 8 s on 16 vCPUs (AMD EPYC).", "r²SCAN+rVV10 relaxation of a slab in our DFT code, 4 runs (84 to 174 atoms): 29 to 1,988 s each on 16 vCPUs (AMD EPYC, Intel Xeon).", "r²SCAN+rVV10 single point of a slab in our DFT code (174 atoms): 250 s on 60 vCPUs (Intel Xeon).", "r²SCAN+rVV10 single point of a slab in our DFT code, 2 runs (84 to 90 atoms): 182 to 191 s each on 16 vCPUs (Intel Xeon)."]}